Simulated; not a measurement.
{"formula": "Fr2NbOCl5", "space_group": "I4mm", "property": "relaxed structure and formation energy", "method": {"name": "r²SCAN+rVV10", "program": "dft", "known_error": "On compounds with a large volume per atom in our tests, it missed measured formation enthalpies by 0.06 eV per atom and volumes by 1.7% on average."}, "notes": ["A learned potential took the relaxation's first steps, and DFT finished it. No distortion of lower symmetry was looked for, except any that an order of spins or orbitals brings, so the crystal may be unstable against one.", "The values with spin–orbit coupling rest on a further run, with no atom moved. All the others leave it out.", "The hull is built from a list of measured and predicted phases of these elements, in the same method. Most of those were relaxed by a learned potential and then loosely by DFT, which in a few left the potential's cell as it was.", "A label such as Cl1 counts that element's sites, in the structure's order.", "Our list of phases has no other structure of this formula, so none was compared.", "Nearly all the compounds of Fr from which the hull is built are copies of like elements' compounds, so a missing competing phase is likelier than usual.", "Francium has no stable isotope, so this crystal is radioactive.", "The gap of a halide in r²SCAN+rVV10 is typically 25 to 35% too narrow, by our tests."], "structure": {"cell": {"a": 7.086, "c": 10.805}, "sites": [["Fr", "4b", 0, 0.5, 0], ["Nb", "2a", 0, 0, 0.2305], ["O", "2a", 0, 0, 0.0712], ["Cl", "2a", 0, 0, 0.4763], ["Cl", "8c", 0.2407, 0.2407, 0.251]], "relaxed_in": "r²SCAN+rVV10", "before_relaxation": {"source": "a guess, made by putting other elements into another crystal's structure, with its cell estimated from like compounds, by learned potentials and a fit to DFT's volumes", "space_group": "I4mm", "cell": {"a": 7.187, "c": 10.938}, "sites": [["Fr", "4b", 0, 0.5, 0], ["Nb", "2a", 0, 0, 0.2303], ["O", "2a", 0, 0, 0.0708], ["Cl", "2a", 0, 0, 0.4753], ["Cl", "8c", 0.2409, 0.2409, 0.2494]]}}, "values": {"formation_energy_eV_per_atom": -2.177, "energy_above_hull_meV_per_atom": 0, "band_gap_eV": 2.42, "gap_is_direct": false, "least_direct_gap_eV": 2.5, "density_g_per_cm3": 4.48, "volume_Å3_per_atom": 30.15, "magnetic_order": "none", "formation_energy_with_spin_orbit_eV_per_atom": -2.177, "band_gap_with_spin_orbit_eV": 2.35, "least_direct_gap_with_spin_orbit_eV": 2.44, "dimensions_of_bonding": 3, "is_polar": true, "nearest_neighbours_Å": {"Nb–O": 1.72, "Nb–Cl": 2.42, "Fr–Cl": 3.55}, "neighbours": {"Fr": "10 Cl (2 at 3.55, 4 at 3.68 and 4 at 3.69 Å) and 2 O at 3.63 Å [FrCl₁₀O₂ cuboctahedron]", "Nb": "1 O at 1.72 Å and 5 Cl (4 at 2.42 and 1 at 2.66 Å) [NbOCl₅ octahedron, uneven bonds, angles 85 to 95°]", "O": "1 Nb at 1.72 Å and 4 Fr at 3.63 Å", "Cl1": "1 Nb at 2.66 Å and 4 Fr at 3.55 Å", "Cl2": "1 Nb at 2.42 Å and 4 Fr (2 at 3.68 and 2 at 3.69 Å)"}, "lowest_mixture_of_other_formulas": [{"formula": "Fr2Nb3O5Cl7", "space_group": "C2/c", "share_of_atoms": 0.378, "formation_energy_eV_per_atom": -2.376, "structure_is_by_analogy": true}, {"formula": "FrNbCl6", "space_group": "C2/c", "share_of_atoms": 0.356, "formation_energy_eV_per_atom": -1.841, "structure_is_by_analogy": true}, {"formula": "FrCl", "space_group": "Pm-3m", "share_of_atoms": 0.267, "formation_energy_eV_per_atom": -2.266, "structure_is_by_analogy": true}], "energy_above_that_mixture_meV_per_atom": -20}, "notes_on_the_results": {"notes": ["The formation energy is relative to bcc Fr (a calculated form, as the solid has never been made), bcc Nb, O₂ molecules and Cl₂ molecules.", "The relaxed crystal is itself among the listed phases, one built by analogy with a form of Cs₂NbOCl₅.", "No moments survive from a start with parallel spins.", "The band gap is indirect, from Γ to the zone-boundary point k = (0, 0, 1). The least direct gap lies at Γ. Here k is in the reciprocal axes of the conventional cell."]}, "run_times": {"relaxation_and_ground_state": ["The learned potential PET-MAD, first guess at the structure, which DFT may not use (9 atoms): 16 s on 4 vCPUs (Intel Xeon).", "r²SCAN+rVV10 single point, 3 runs (9 atoms): from 23 s (3×3×3 k-mesh) to 2.5 min (75 k-points, spin-polarised) on 4 vCPUs (Intel Xeon), summing to 4.0 min.", "r²SCAN+rVV10 relaxation (9 atoms, 75 k-points, 8 steps): 5.6 min on 4 vCPUs (Intel Xeon).", "r²SCAN+rVV10 single point with band energies, 2 runs (9 atoms, 75 k-points): 31 s (bands at 20 k-points) and 84 s (bands at 42 k-points) on 4 vCPUs (Intel Xeon).", "r²SCAN+rVV10+SOC single point with band energies (9 atoms, 3×3×3 k-mesh, bands at 10 k-points): 16 s on 16 vCPUs (AMD EPYC).", "Together these used 51 vCPU-minutes."]}}